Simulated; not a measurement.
{"series": "Local modes of B_Si–In_Si in silicon, by charge", "what_changes": "the charge", "about": "These values are gathered from the members' own records, and the series may have further members that aren't given here. A pair of members is compared in the methods that have both. The methods disagree on it if two put it in opposite orders, each by more than any stated margin, and it's otherwise too close to tell if one is within that margin. Signs are counted likewise. A percentage is null where the mean size is within the margin. Agreement between methods doesn't show that they're right.", "quantities": [{"quantity": "the harmonic wavenumber of the highest local vibrational mode of the defect's light atoms and their neighbours, in cm⁻¹", "methods_and_checks": ["Plane-wave PAW DFT in VASP, by finite displacements, in cells of 64 to 224 sites. Each method relaxes the defect itself, on one fixed lattice. A mode counts as local only outside the host's phonon bands, so a defect with none may still vibrate faster than one whose mode lies in a gap between them. Another method's value is for the mode that is highest in r²SCAN, though it may not be that method's own highest. It's r²SCAN's value times their ratio, which may be from a smaller cell or fewer k-points. A small v is a vacancy. For modes of heavier atoms, r²SCAN passed a check against 45 measured lines in semiconductors, with none in an oxide. It found no mode for one. Its harmonic values of the rest were 2.0% off on average and 9% at worst, and its changes between defects in one host were 8% off, with the right sign in 269 of the 270 that were over 3%. HSE06 was about 2% off, and PBEsol and RPBE 3 to 4% too low."], "members": [{"member": "-1", "note": "In r²SCAN it lies 27% above the host's phonon bands. The light atom with the largest share is B (79%), which is nearest to Si at 2.04 Å and Si at 2.04 Å.", "r²SCAN": 660.0, "HSE06": 673.0, "PBEsol": 663.0, "RPBE": 668.0}, {"member": "0", "note": "In r²SCAN it lies 28% above the host's phonon bands. The light atom with the largest share is B (79%), which is nearest to Si at 2.03 Å and Si at 2.04 Å. Its form may be metastable in r²SCAN. Its spin is undecided. A small gap between its levels may soften it.", "r²SCAN": 666.0, "PBEsol": 670.0, "RPBE": 670.0}], "agreement": {"margin": 10.0, "all methods": {"on_each_member's_sign": {"agree": 2, "disagree": 0}, "on_each_pair's_order": {"agree": 0, "disagree": 0, "too_close_to_tell": 1}}, "PBEsol against r²SCAN": {"on_each_member's_sign": {"agree": 2, "disagree": 0}, "on_each_pair's_order": {"agree": 0, "disagree": 0, "too_close_to_tell": 1}, "mean_difference": 3.5, "mean_absolute_difference_as_percent_of_the_mean_size": 0.5, "mean_absolute_difference_in_changes_between_members_as_percent_of_their_mean_size": null}, "RPBE against r²SCAN": {"on_each_member's_sign": {"agree": 2, "disagree": 0}, "on_each_pair's_order": {"agree": 0, "disagree": 0, "too_close_to_tell": 1}, "mean_difference": 6.0, "mean_absolute_difference_as_percent_of_the_mean_size": 0.9, "mean_absolute_difference_in_changes_between_members_as_percent_of_their_mean_size": null}}}]}